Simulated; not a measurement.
{"film": "amorphous In–W oxide (In:W = 5:1)", "defect": "an oxygen vacancy", "series": "Oxygen vacancies in amorphous In–W oxide (In:W = 5:1), from site to site", "method": "Plane-wave PAW DFT in our DFT code, at the one k-point (¼, ¼, ¼) and at the film's own fixed lattice. r²SCAN found the structures, with the middle of a smooth cutoff at 330 eV in the searches and then at 540 eV. HSE06, DD-PBE0 and HISS are single points at those structures, at 510 eV. DD-PBE0 has 1/ε∞ = 0.258 of exact exchange, by the film's calculated ε∞, and HISS is a double range-separated hybrid. An even number of electrons was relaxed without spin, and then tested for a lower magnetic state in r²SCAN, but in the hybrids' single points only at saddles with a narrow gap, and where W has about a fifth or more of r²SCAN's highest filled level. \"HSE06, relaxed\" is no single point, but has each structure converged again in HSE06. At each charge DFT relaxed starting structures about the site, and for a full shell that stayed there a learned potential proposed more. The lowest form at the site was taken, which needn't be the lowest in the cell. Where hops were searched, it then settled, step by step, into any lower minimum that it reaches with its electrons kept, either over less than 0.2 eV or, if that minimum is no hop away, by a way no higher than its lowest hop. Values are for the settled form unless they say otherwise. No search was made for single electrons on one or two W ions, which r²SCAN may not hold. A vacancy lies at that O site of the perfect film which is left over when all O are matched to those by the least movement, so it can move while trapped electrons stay on some of the same metals. An ionised one often settles at another site, and its main level then includes that move. Annealing, which wasn't done, would let an ionised one find lower sites and the glass close up further about it, and so raise its levels. Where no other start held two electrons, some moved metals or an O by 1 to 3 Å to make room for them, and how fast such a form arises is unknown. A hop moves an O or H by over 1.5 Å to another site, or changes what an H is bonded to. It keeps any trapped electrons at every minimum and saddle on its way, and in r²SCAN has a barrier back of at least 0.15 eV. Its barrier is r²SCAN's highest saddle over the start, with no zero-point energy or correction for images. Where it has several, those within 0.1 eV of that one were tested too, and some lower ones, as where its prefactor is large. Its rate adds the waiting time over any of them that lengthens the wait by a quarter or more in some method. An untested one may still be the slowest. A rate is along that one way, and counts no time in any minimum but the start. A hop's end may fall further. A single hop may be undone, so these aren't the activation energies of diffusion. Climbing-image nudged elastic bands (NEBs) ran towards the likeliest neighbouring minima. A saddle was sought at each hump, and any that converged was relaxed down both sides, until saddles, or NEBs with no hump, joined the two ends, or a few rounds had run. The lowest hops found are given, with each sort of end in turn. Rates are from harmonic transition-state theory with quantum modes and no thermal expansion, times Skodje and Truhlar's tunnelling factor for a parabolic barrier. A prefactor is one saddle's rate divided by exp(−barrier/kT), so it includes the zero-point energy, which the barrier leaves out. Every method's rate has r²SCAN's prefactor, in which any other mode within 15 cm⁻¹ of zero counts as 15. The modes are the whole cell's, at the lower cutoff. Structures and charges are r²SCAN's. A metal counts as bonded to O and to H within 2.65 and 2.45 Å for In and 2.55 and 2.25 Å for W. A bond to O is broken or made if it passes that by 0.15 Å on both sides. Coordinates are in Å from the O, the vacant site, the H or the middle of two H.", "film's_making": "The film is modelled by 6 cubic and periodic cells of 165 atoms, with no surface and no hydrogen of their own. They're fully oxidised (In at +3, W at +6), so no cation dopes them, and they have no carriers. A learned potential cooled each from a melt, at 30 K/ps from 1,900 to 700 K, at no pressure. Its cations began mixed at random, and cells so small can't show whether they would separate. r²SCAN relaxed the cells to zero pressure, though a cube keeps a shear stress, mostly of 1 to 2 GPa, and aged them: it put a vacancy (neutral, and +2) or a proton at each O, or a hydride beside each metal atom, relaxed, undid that and relaxed again, and kept forms that were over 0.04 eV lower with no O–O or metal–metal bond. A wider search can still find lower ones. A sputtered or ALD film isn't made so, and its structure may differ.", "known_errors": "A random sample of defects was repeated, across some tens of amorphous oxides of In or Sn with various other cations. At the same structures, 55 r²SCAN barriers differed in VASP by 0.04 eV (root mean square; 5% of their mean). Against the RPA at the same structures, 227 barriers differed by 14% of their mean in r²SCAN, 8% in HSE06, 7% in DD-PBE0 and 18% in HISS (root mean squares). On average r²SCAN's were 7% lower, and HISS's 7% higher. The following tests are of the same methods in amorphous In–Ga–Zn oxides, and not in this film. At 34 sites r²SCAN's search was repeated with twice the effort and another seed. Of their 50 lowest barriers, 37 stayed within 0.05 eV. The rest moved by a median of 24%, and three several-fold, mostly as the defect began in another form. At the full cutoff and with opposite finite differences, 12 hops' r²SCAN prefactors moved by 0.08 of a decade (root mean square; 20%), but the harmonic approximation itself wasn't tested. Converged again in cells eight times as large, in r²SCAN at the lower cutoff, 61 barriers moved by 0.10 eV (root mean square; 12% of their mean), and most where the defect rearranges the film widely. Nine more had saddles whose filled level lay over r²SCAN's conduction edge or within 0.3 eV of it, and at least four of those ionised. Even with their electrons kept at the defect, the nine fell by 25% on average (17% in HSE06 at those structures), and two by over 75%. ", "lab_check": "Nothing that this method gives for defects in this film has been checked against measurements. Against six measured amorphous oxides with Sn or Mg, HSE06's gaps were on average 31% too narrow, and HISS's and DD-PBE0's 12 and 15% off (root mean squares). What follows is of the same method in oxides of In, Ga and Zn alone. We found no measured barrier or rate that is known to be this defect's, so these values are unchecked. Models of films' anneals and transistors' drift that were built on like calculations have missed their tests against measurements.", "cell": {"atoms": "In50 W10 O105", "side_Å": 13.17, "film's_density_g/cm³": 6.73}, "site": "cell 5, site 60 (In4), an O that was chosen at random, apart from its cell's others", "charges": [{"charge": "+2", "start": {"vacant_O_site_in_the_perfect_film,_which_isn't_the_chosen_one": {"its_metals_(and_how_many_O_each_has)": "In at 2.09 Å (6 O), In at 2.10 Å (6 O), In at 2.16 Å (6 O)", "Bader_charge_e": -1.3, "electron's_potential_energy_over_the_mean_at_O_eV": 1.11}}, "search": "20 relaxations at neighbouring places, 28 NEBs and 30 saddles", "hops": [{"hop": "the vacancy moves", "saddles_on_the_way": 1, "at_the_highest": "a rearrangement on the way", "film's_change": {"furthest_move": "O by 2.90 Å", "move_over_0.5_Å": "6 O and 1 In", "bonds_broken": "5 In–O", "bonds_made": "4 In–O"}, "saddle": {"its_unstable_mode_moves_most": "O", "moving_O's_metals": "In at 2.06 Å (5 O), In at 2.17 Å (6 O), In at 2.39 Å (6 O)", "atoms_within_3.5_Å_of_the_moving_O_xyz": "O 0.00 0.00 0.00; In -1.24 0.82 1.42; In 1.14 -0.37 -1.82; In -0.01 -2.25 0.82; In 1.85 1.83 0.66; O 1.47 -2.18 -0.66; O 0.49 1.54 2.32; O 1.54 -1.54 2.04; O 2.90 0.39 -0.65; O -1.50 -1.38 2.21; O -0.72 -0.44 -2.93; O -1.66 -2.59 -0.57; O -2.04 2.41 0.18; O 0.70 3.18 -0.51; In 3.13 -1.30 0.67", "imaginary_wavenumber_cm⁻¹": 68}, "end": {"metals_about_the_emptied_site": "In4"}, "end_over_the_start_eV": {"r²SCAN": 0.28, "HSE06": 0.35, "DD-PBE0": 0.36, "HISS": 0.41, "HSE06, relaxed": 0.36}, "barrier_eV": {"r²SCAN": 0.51, "HSE06": 0.56, "DD-PBE0": 0.57, "HISS": 0.65, "HSE06, relaxed": 0.56}, "barrier's_range_across_methods": {"eV": 0.14, "percent_of_their_mean": 24}, "zero-point_change_eV": -0.04, "rates": {"100 °C": {"prefactor_THz": 39.0, "log10_of_the_rate_per_second": {"r²SCAN": 6.7, "HSE06": 6.0, "DD-PBE0": 5.9, "HISS": 4.9, "HSE06, relaxed": 6.0}, "range_in_decades": 1.8}, "250 °C": {"prefactor_THz": 36.0, "log10_of_the_rate_per_second": {"r²SCAN": 8.7, "HSE06": 8.1, "DD-PBE0": 8.1, "HISS": 7.3, "HSE06, relaxed": 8.1}, "range_in_decades": 1.3}, "400 °C": {"prefactor_THz": 35.0, "log10_of_the_rate_per_second": {"r²SCAN": 9.7, "HSE06": 9.3, "DD-PBE0": 9.3, "HISS": 8.7, "HSE06, relaxed": 9.3}, "range_in_decades": 1.0}}}, {"hop": "the vacancy moves", "saddles_on_the_way": 1, "film's_change": {"furthest_move": "O by 2.33 Å", "move_over_0.5_Å": "3 O", "bonds_broken": "1 In–O and 1 W–O", "bonds_made": "1 In–O"}, "saddle": {"its_unstable_mode_moves_most": "O", "moving_O's_metals": "In at 2.04 Å (5 O), In at 2.06 Å (6 O), In at 2.47 Å (6 O)", "atoms_within_3.5_Å_of_the_moving_O_xyz": "O 0.00 0.00 0.00; In -0.04 -0.73 -1.91; In 0.71 1.78 0.75; In 1.73 -1.58 0.76; O 0.20 -2.52 -0.58; O -0.67 1.25 2.38; In -2.35 0.48 1.39; O 2.19 0.38 1.80; O 0.26 -1.91 2.20; O 1.88 2.15 -1.11; O 0.21 1.08 -3.03; In -1.18 -2.87 1.00; O -0.28 3.28 -0.37; O -1.93 -0.66 -2.75; In 0.72 -0.36 3.40", "imaginary_wavenumber_cm⁻¹": 126}, "end": {"metals_about_the_emptied_site": "In3W"}, "end_over_the_start_eV": {"r²SCAN": 0.62, "HSE06": 0.63, "DD-PBE0": 0.63, "HISS": 0.69, "HSE06, relaxed": 0.61}, "barrier_eV": {"r²SCAN": 0.91, "HSE06": 0.92, "DD-PBE0": 0.93, "HISS": 1.0, "HSE06, relaxed": 0.91}, "barrier's_range_across_methods": {"eV": 0.09, "percent_of_their_mean": 10}, "zero-point_change_eV": -0.01, "rates": {"100 °C": {"prefactor_THz": 22.0, "log10_of_the_rate_per_second": {"r²SCAN": 1.1, "HSE06": 1.0, "DD-PBE0": 0.9, "HISS": -0.1, "HSE06, relaxed": 1.1}, "range_in_decades": 1.2}, "250 °C": {"prefactor_THz": 24.0, "log10_of_the_rate_per_second": {"r²SCAN": 4.6, "HSE06": 4.5, "DD-PBE0": 4.5, "HISS": 3.8, "HSE06, relaxed": 4.6}, "range_in_decades": 0.9}, "400 °C": {"prefactor_THz": 24.0, "log10_of_the_rate_per_second": {"r²SCAN": 6.6, "HSE06": 6.5, "DD-PBE0": 6.5, "HISS": 5.9, "HSE06, relaxed": 6.6}, "range_in_decades": 0.7}}}, {"hop": "the vacancy moves", "saddles_on_the_way": 1, "film's_change": {"furthest_move": "O by 2.09 Å", "move_over_0.5_Å": "2 O and 1 In", "bonds_broken": "2 In–O", "bonds_made": "2 In–O"}, "saddle": {"its_unstable_mode_moves_most": "O", "moving_O's_metals": "In at 2.09 Å (6 O), In at 2.26 Å (6 O), In at 2.41 Å (6 O)", "atoms_within_3.5_Å_of_the_moving_O_xyz": "O 0.00 0.00 0.00; In 1.72 0.25 1.16; In -1.46 -0.64 1.60; In 0.94 -1.69 -1.44; O 0.25 -0.11 2.74; In -1.35 2.49 0.26; O -2.59 1.00 0.64; O 2.72 -1.15 -0.28; O 2.53 1.35 -0.85; O 1.08 -0.07 -2.82; O -2.66 -1.77 0.23; O -0.95 -1.93 -2.39; In 1.07 2.10 -2.25; In -3.35 -0.06 -0.97", "imaginary_wavenumber_cm⁻¹": 110}, "end": {"metals_about_the_emptied_site": "In3"}, "end_over_the_start_eV": {"r²SCAN": 0.85, "HSE06": 0.98, "DD-PBE0": 0.99, "HISS": 1.13, "HSE06, relaxed": 0.98}, "barrier_eV": {"r²SCAN": 1.01, "HSE06": 1.17, "DD-PBE0": 1.18, "HISS": 1.39, "HSE06, relaxed": 1.15}, "barrier's_range_across_methods": {"eV": 0.38, "percent_of_their_mean": 33}, "zero-point_change_eV": -0.04, "rates": {"100 °C": {"prefactor_THz": 18.0, "log10_of_the_rate_per_second": {"r²SCAN": -0.4, "HSE06": -2.5, "DD-PBE0": -2.7, "HISS": -5.5, "HSE06, relaxed": -2.3}, "range_in_decades": 5.2}, "250 °C": {"prefactor_THz": 15.0, "log10_of_the_rate_per_second": {"r²SCAN": 3.5, "HSE06": 1.9, "DD-PBE0": 1.8, "HISS": -0.2, "HSE06, relaxed": 2.1}, "range_in_decades": 3.7}, "400 °C": {"prefactor_THz": 14.0, "log10_of_the_rate_per_second": {"r²SCAN": 5.6, "HSE06": 4.4, "DD-PBE0": 4.3, "HISS": 2.7, "HSE06, relaxed": 4.5}, "range_in_decades": 2.9}}}]}, {"charge": "0", "start": {"vacant_O_site_in_the_perfect_film": {"its_metals_(and_how_many_O_each_has)": "In at 2.07 Å (6 O), In at 2.13 Å (6 O), In at 2.21 Å (6 O), In at 2.31 Å (6 O)", "Bader_charge_e": -1.29, "electron's_potential_energy_over_the_mean_at_O_eV": 0.29}, "trapped_electrons": {"of_the_highest_filled_level": "In with 4 O has 27% (and gains 0.87 e), In with 5 O has 9% (and gains 0.25 e)", "closest_of_those_metals": "In–In at 3.33 Å, against 3.99 in the perfect film"}}, "search": "13 relaxations at neighbouring places, 13 NEBs and 11 saddles", "ionising": "It can give electrons to the conduction band. In r²SCAN the lowest such way found has its top 0.59 eV over the start. That is only an upper bound, and has no rate, since the band lies well over its true edge at this k-point. That way is lower than any hop that was found at this charge, so in r²SCAN it would probably ionise first.", "hops": [{"hop": "the vacancy moves", "saddles_on_the_way": 1, "film's_change": {"furthest_move": "O by 2.97 Å", "move_over_0.5_Å": "1 O", "bonds_broken": "1 In–O and 1 W–O", "bonds_made": "4 In–O"}, "saddle": {"its_unstable_mode_moves_most": "O", "moving_O's_metals": "In at 2.16 Å (5 O), In at 2.18 Å (6 O), In at 2.29 Å (5 O), In at 2.42 Å (5 O)", "atoms_within_3.5_Å_of_the_moving_O_xyz": "O 0.00 0.00 0.00; In 1.99 -0.82 0.22; In -1.17 0.10 -1.83; In 0.75 2.10 0.50; In -1.00 -1.99 0.95; O -0.53 1.34 2.22; O 1.96 0.60 1.83; O -1.41 -2.16 -1.07; O 1.63 -2.34 -1.05; O -2.98 0.07 -0.62; O 0.61 -0.06 -3.05; In 1.91 1.42 -2.47", "imaginary_wavenumber_cm⁻¹": 214}, "end": {"trapped_electrons": {"of_the_highest_filled_level": "In with 4 O has 33% (and gains 0.92 e), In with 5 O has 8% (and gains 0.21 e)", "closest_of_those_metals": "In–In at 2.98 Å, against 3.58 in the perfect film"}, "metals_about_the_emptied_site": "In2W"}, "end_over_the_start_eV": {"r²SCAN": -0.18, "HSE06": -0.03, "DD-PBE0": -0.02, "HISS": 0.21, "HSE06, relaxed": -0.02}, "barrier_eV": {"r²SCAN": 1.5, "HSE06": 1.87, "DD-PBE0": 1.99, "HISS": 2.54, "HSE06, relaxed": 1.84}, "barrier's_range_across_methods": {"eV": 1.05, "percent_of_their_mean": 54}, "zero-point_change_eV": -0.11, "rates": {"100 °C": {"prefactor_THz": 3900.0, "log10_of_the_rate_per_second": {"DD-PBE0": -11.2, "HSE06, relaxed": -9.3}, "range_in_decades": 1.9}, "250 °C": {"prefactor_THz": 2600.0, "log10_of_the_rate_per_second": {"DD-PBE0": -3.7, "HSE06, relaxed": -2.3}, "range_in_decades": 1.4}, "400 °C": {"prefactor_THz": 2200.0, "log10_of_the_rate_per_second": {"DD-PBE0": 0.5, "HSE06, relaxed": 1.6}, "range_in_decades": 1.1}}, "notes": ["At the saddle, in r²SCAN, HSE06 and HISS, the highest filled level lies over the conduction edge or within 0.3 eV of it, so in a larger cell the band may take its electrons.", "Its prefactor is unusually large, as the modes are much softer at the saddle. The harmonic rate may be too high."]}], "notes": ["The search went on past any minimum in which its electrons stayed on the same two metals, or in the same lone pair of a Sn, Sb or Ge, and counted that as its own site."]}], "note_on_the_runs": "A run of rough relaxations has up to four, with the time of all and the steps of the longest.", "run_times": ["rough r²SCAN relaxations of a search, in our DFT code, 11 runs (164 atoms): 170 to 963 s each on 4 vCPUs (AMD EPYC, Intel Xeon).", "rough r²SCAN bands, with their saddles and descents, in our DFT code, 41 runs (164 atoms): 225 to 4,238 s each on 4 vCPUs (AMD EPYC, Intel Xeon).", "r²SCAN saddle search and single point, in our DFT code, 5 runs (164 atoms): 277 to 1,706 s each on 8 vCPUs (AMD EPYC, Intel Xeon).", "single points in HSE06, DD-PBE0, HISS, with the search for lower states, in our DFT code, 8 runs (164 atoms): 43 to 125 s each on one H100.", "HSE06 saddle search and single point, in our DFT code, 4 runs (164 atoms): 36 to 40 s each on one H100.", "r²SCAN relaxation and single point, in our DFT code, 4 runs (164 atoms): 388 to 942 s each on 8 vCPUs (AMD EPYC, Intel Xeon).", "HSE06 relaxation and single point, in our DFT code, 4 runs (164 atoms): 23 to 25 s each on one H100.", "the whole cell's rough r²SCAN force constants, by finite differences, in our DFT code, 6 runs (164 atoms): 161 to 188 s each on one H100."]}